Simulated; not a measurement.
{"series": "Wet etching by H₃O⁺ (hydrolysis), with 3 further water molecules: MO(OH)₂–OMO(OH)₂", "what_changes": "the element M", "about": "These values are gathered from the members' own records, and the series may have further members that aren't given here. A pair of members is compared in the methods that have both. The methods disagree on it if two put it in opposite orders, each by more than any stated margin, and it's otherwise too close to tell if one is within that margin. Signs are counted likewise. A percentage is null where the mean size is within the margin. Agreement between methods doesn't show that they're right.", "quantities": [{"quantity": "the free-energy barrier at 25 °C, in kJ/mol, as the largest rise from the separate reactants, their complex or an intermediate", "methods_and_checks": ["Each cluster is a free molecule, whose name gives the bond that breaks after a dash, or as atoms 1 and 2 of its SMILES, and one step's rate isn't a film's etch rate. The functionals' values are def2-TZVPD single points by PySCF 2.15.1, in SMD water unless another continuum is named, on B3LYP-D4's structures, which a learned potential proposed, and with B3LYP-D4's vibrations. Any CCSD(T) is Psi4 1.11's DLPNO, with MP2's correction to the basis limit and ωB97M-V's solvation. The separate reactants are the cluster alone, and the etchant with its waters, each at 1 mol/L but for water, which is pure. Every method's barrier is along the path whose top is the lowest found by ωB97M-V, though it may start from a minimum beside that path, and every method's highest free energy is on that same path, which needn't be the lowest by the other methods. These calculations missed their check against measurements. ωB97M-V's barriers are 13 kJ/mol (17%) off on average for molecules in water, and order 49 of 53 clearly different pairs rightly, but its differences are about as far off as the measured ones are large. Against films' etch rates it's 27 kJ/mol (30%) off for Si, Ge and their compounds, and 44 (54%) too low for metals' oxides. It orders only 24 of 35 clear pairs of films rightly, and wrongly makes nitride faster than silica in dilute HF, and Ge slower than Si in H₂O₂.", "A metal starts with at most four neighbours here, fewer than it has in many solids, and so may react far more easily than its film. Its levels include its uptake of water, which is taken to be fast, so they aren't like for like with a nonmetal's. It can take up only the case's own few waters, which it shares with any second metal, so it may still have too few.", "Water's own path also runs in such a bath, so a barrier above water's doesn't mean that this etchant slows the step."], "members": [{"member": "VO(OH)₂–OVO(OH)₂", "note": "Hydrolysis. Its record lists a doubt.", "ωB97M-V": 66.0, "PBE0-D3(BJ)": 77.2, "r²SCAN-D4": 76.5, "LC-ωPBE-D3(BJ)": 67.0, "ωB97M-V in C-PCM": 78.9}, {"member": "NbO(OH)₂–ONbO(OH)₂", "note": "Hydrolysis.", "ωB97M-V": 29.9, "PBE0-D3(BJ)": 25.0, "r²SCAN-D4": 28.6, "LC-ωPBE-D3(BJ)": 27.2, "ωB97M-V in C-PCM": 32.3}, {"member": "TaO(OH)₂–OTaO(OH)₂", "note": "Hydrolysis.", "ωB97M-V": 67.7, "PBE0-D3(BJ)": 62.7, "r²SCAN-D4": 69.2, "LC-ωPBE-D3(BJ)": 69.0, "ωB97M-V in C-PCM": 79.5}], "agreement": {"margin": 4.0, "all methods": {"on_each_member's_sign": {"agree": 3, "disagree": 0}, "on_each_pair's_order": {"agree": 2, "disagree": 0, "too_close_to_tell": 1}}, "PBE0-D3(BJ) against ωB97M-V": {"on_each_member's_sign": {"agree": 3, "disagree": 0}, "on_each_pair's_order": {"agree": 2, "disagree": 0, "too_close_to_tell": 1}, "mean_difference": 0.433, "mean_absolute_difference_as_percent_of_the_mean_size": 12.9, "mean_absolute_difference_in_changes_between_members_as_percent_of_their_mean_size": 42.9}, "r²SCAN-D4 against ωB97M-V": {"on_each_member's_sign": {"agree": 3, "disagree": 0}, "on_each_pair's_order": {"agree": 2, "disagree": 0, "too_close_to_tell": 1}, "mean_difference": 3.57, "mean_absolute_difference_as_percent_of_the_mean_size": 8.1, "mean_absolute_difference_in_changes_between_members_as_percent_of_their_mean_size": 31.2}, "LC-ωPBE-D3(BJ) against ωB97M-V": {"on_each_member's_sign": {"agree": 3, "disagree": 0}, "on_each_pair's_order": {"agree": 2, "disagree": 0, "too_close_to_tell": 1}, "mean_difference": -0.133, "mean_absolute_difference_as_percent_of_the_mean_size": 3.1, "mean_absolute_difference_in_changes_between_members_as_percent_of_their_mean_size": 10.6}, "ωB97M-V in C-PCM against ωB97M-V": {"on_each_member's_sign": {"agree": 3, "disagree": 0}, "on_each_pair's_order": {"agree": 2, "disagree": 0, "too_close_to_tell": 1}, "mean_difference": 9.03, "mean_absolute_difference_as_percent_of_the_mean_size": 16.6, "mean_absolute_difference_in_changes_between_members_as_percent_of_their_mean_size": 27.8}}}, {"quantity": "the path's highest free energy above the separate reactants at 25 °C, in kJ/mol", "methods_and_checks": ["Each cluster is a free molecule, whose name gives the bond that breaks after a dash, or as atoms 1 and 2 of its SMILES, and one step's rate isn't a film's etch rate. The functionals' values are def2-TZVPD single points by PySCF 2.15.1, in SMD water unless another continuum is named, on B3LYP-D4's structures, which a learned potential proposed, and with B3LYP-D4's vibrations. Any CCSD(T) is Psi4 1.11's DLPNO, with MP2's correction to the basis limit and ωB97M-V's solvation. The separate reactants are the cluster alone, and the etchant with its waters, each at 1 mol/L but for water, which is pure. Every method's barrier is along the path whose top is the lowest found by ωB97M-V, though it may start from a minimum beside that path, and every method's highest free energy is on that same path, which needn't be the lowest by the other methods. These calculations missed their check against measurements. ωB97M-V's barriers are 13 kJ/mol (17%) off on average for molecules in water, and order 49 of 53 clearly different pairs rightly, but its differences are about as far off as the measured ones are large. Against films' etch rates it's 27 kJ/mol (30%) off for Si, Ge and their compounds, and 44 (54%) too low for metals' oxides. It orders only 24 of 35 clear pairs of films rightly, and wrongly makes nitride faster than silica in dilute HF, and Ge slower than Si in H₂O₂.", "A metal starts with at most four neighbours here, fewer than it has in many solids, and so may react far more easily than its film. Its levels include its uptake of water, which is taken to be fast, so they aren't like for like with a nonmetal's. It can take up only the case's own few waters, which it shares with any second metal, so it may still have too few.", "Water's own path also runs in such a bath, so a barrier above water's doesn't mean that this etchant slows the step."], "members": [{"member": "VO(OH)₂–OVO(OH)₂", "ωB97M-V": 66.0, "PBE0-D3(BJ)": 77.2, "r²SCAN-D4": 76.5, "LC-ωPBE-D3(BJ)": 67.0, "ωB97M-V in C-PCM": 78.9}, {"member": "NbO(OH)₂–ONbO(OH)₂", "ωB97M-V": 0.4, "PBE0-D3(BJ)": 23.5, "r²SCAN-D4": 7.9, "LC-ωPBE-D3(BJ)": 6.8, "ωB97M-V in C-PCM": -16.1}, {"member": "TaO(OH)₂–OTaO(OH)₂", "ωB97M-V": -34.7, "PBE0-D3(BJ)": -10.0, "r²SCAN-D4": -27.6, "LC-ωPBE-D3(BJ)": -31.7, "ωB97M-V in C-PCM": -66.7}], "agreement": {"margin": 4.0, "all methods": {"on_each_member's_sign": {"agree": 2, "disagree": 1}, "on_each_pair's_order": {"agree": 3, "disagree": 0}}, "PBE0-D3(BJ) against ωB97M-V": {"on_each_member's_sign": {"agree": 2, "disagree": 0, "too_close_to_tell": 1}, "on_each_pair's_order": {"agree": 3, "disagree": 0}, "mean_difference": 19.7, "mean_absolute_difference_as_percent_of_the_mean_size": 58.4, "mean_absolute_difference_in_changes_between_members_as_percent_of_their_mean_size": 13.4}, "r²SCAN-D4 against ωB97M-V": {"on_each_member's_sign": {"agree": 2, "disagree": 0, "too_close_to_tell": 1}, "on_each_pair's_order": {"agree": 3, "disagree": 0}, "mean_difference": 8.37, "mean_absolute_difference_as_percent_of_the_mean_size": 24.8, "mean_absolute_difference_in_changes_between_members_as_percent_of_their_mean_size": 3.4}, "LC-ωPBE-D3(BJ) against ωB97M-V": {"on_each_member's_sign": {"agree": 2, "disagree": 0, "too_close_to_tell": 1}, "on_each_pair's_order": {"agree": 3, "disagree": 0}, "mean_difference": 3.47, "mean_absolute_difference_as_percent_of_the_mean_size": 10.3, "mean_absolute_difference_in_changes_between_members_as_percent_of_their_mean_size": 5.4}, "ωB97M-V in C-PCM against ωB97M-V": {"on_each_member's_sign": {"agree": 2, "disagree": 0, "too_close_to_tell": 1}, "on_each_pair's_order": {"agree": 3, "disagree": 0}, "mean_difference": -11.9, "mean_absolute_difference_as_percent_of_the_mean_size": 60.7, "mean_absolute_difference_in_changes_between_members_as_percent_of_their_mean_size": 44.6}}}]}